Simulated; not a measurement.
{"title": "Si (adatom) + In (top layer) → Si (top layer) + In (adatom), on InAs(110)", "sort": "incorporation of an adatom", "process": "epitaxy on InAs from the vapour, or its doping, pretreatment or contamination", "equation": "Si (adatom) + In (top layer) → Si (top layer) + In (adatom)", "surface": "InAs(110): unreconstructed, and the face of cleavage rather than the usual one of growth. It is clean.", "series": [{"series": "incorporation of an adatom, as the crystal changes (dopant: Si; its sublattice: cation sites; face: (110); cover: none)", "what_changes": "the crystal", "here": "InAs"}, {"series": "incorporation of an adatom, as the dopant changes (its sublattice: cation sites; crystal: InAs; face: (110); cover: none)", "what_changes": "the dopant", "here": "Si"}], "method": {"slab": "The slab has 5 atomic layers, and was built at the bulk's r²SCAN+rVV10 lattice constants. Its lowest layer is held, as is the underside's ending of H. The top's reconstruction and cover were chosen, and weren't tested against others. For this record DFT relaxed all but the 24 held atoms of the slab's 73 (In₃₀SiAs₃₀H₁₂), in a periodic cell of 12.90 by 12.17 Å at 90° (1.57 nm²) that is 25 Å high.", "dft": "Plane-wave PAW DFT in our DFT code, with a cutoff of 510 eV (around which the plane waves fade out), a 2×2 mesh of k-points shifted from Γ by 0.5 and 0.5 of a step, Gaussian smearing of 0.02 eV and a dipole correction. Structures were converged on r²SCAN+rVV10's own forces, to 0.03 eV/Å unless a doubt says otherwise, by our optimiser, in which a learned potential only chooses the next point. Each energy is then a single point with a search for lower electronic states, magnetic ones included. The values in HSE06-D3(BJ), rev-vdW-DF2, RPBE and ωB97M-V are such single points on r²SCAN+rVV10's structures, and not those methods' own minima or saddles. RPBE has no dispersion term, so can put a state that dispersion binds, as it does a large adsorbed molecule, far too high.", "search": "Where a state's sites or forms were searched, that was done with the potential PET-MAD (PET-MAD-S 1.6, learned from r²SCAN without spin), with D3(BJ) added. DFT relaxed the lowest few, and its lowest is given, passing over any that were seen to have split or swapped atoms. A lower form may exist."}, "known_errors": ["This sort of energy hasn't been checked against measurements.", "On our structures, mostly of non-metals, VASP's single points repeated 133 of r²SCAN+rVV10's barriers to 0.008 eV on average (1% of their mean size), and 159 reaction energies to 0.012 eV (1%). A finer k-mesh moved such values by under 0.01 eV on average (under 1%), and by 0.17 eV at most.", "Energies are electronic ones, extrapolated to no smearing, with no zero-point, thermal or entropy terms and no spin–orbit coupling. They hold for this slab and coverage, and the slab's size wasn't varied for this case."], "values": [{"quantity": "incorporation energy", "definition": "The change in energy as an adatom of Si and one In atom of the top layer swap roles, which is negative where that is favoured. Each adatom is in the lowest place that was found near the site, other than those in which it enters the lattice, which can be lower. No path between the two was calculated.", "eV": {"r²SCAN+rVV10": -1.05, "HSE06-D3(BJ)": -1.04, "rev-vdW-DF2": -1.23, "RPBE": -1.29}, "agreement": "The slab's 3 methods with dispersion agree on the sign, and span 0.19 eV, or 18% of r²SCAN+rVV10's value. RPBE, without dispersion, has the same sign as r²SCAN+rVV10."}], "states": {"about": "All of these are r²SCAN+rVV10's, unless a key names another method. An atom's number is its place in the cell, and a bonded neighbour is any atom within about 1.3 times the sum of the covalent radii, which at a saddle can be a mere contact. A slab's gap and edges are those of the whole thin slab at its k-points, surface states and underside included, so they aren't the material's own. Those points omit Γ, so they can overstate even the slab's gap, and serve only to compare states. The dipole is the whole cell's, and is positive where its positive end is on top.", "each": [{"state": "Si as an adatom", "formula": "In₃₀SiAs₃₀H₁₂", "forms_relaxed_by_dft": 2, "bonded_neighbours_Å": {"Si73": "As5 2.38, In9 2.64, In8 2.67", "In8": "As4 2.60, As20 2.63, As5 2.74, Si73 2.67"}, "bader_charges_e": {"Si73": 0.17, "In8": 0.69}, "gap_eV": {"r²SCAN+rVV10": 0.97, "HSE06-D3(BJ)": 1.38}, "band_edges_from_the_vacuum_eV": {"r²SCAN+rVV10": {"highest_filled": -5.02, "lowest_empty": -4.06}, "HSE06-D3(BJ)": {"highest_filled": -5.16, "lowest_empty": -3.78}}, "dipole_e_Å": 0.13, "positions_Å": "As4 2.14 4.27 16.36; As5 6.42 4.23 15.97; In8 4.18 5.80 15.83; In9 8.70 5.81 15.85; As20 4.28 7.51 13.84; Si73 6.45 6.30 17.14"}, {"state": "Si in the top layer, and the In atom that it displaced as an adatom nearby", "formula": "In₃₀SiAs₃₀H₁₂", "forms_relaxed_by_dft": 5, "bonded_neighbours_Å": {"In73": "Si8 2.80, As11 3.04, As5 3.29, In9 3.10", "Si8": "As5 2.40, As20 2.41, As4 2.44, In73 2.80"}, "bader_charges_e": {"In73": 0.4, "Si8": 0.61}, "gap_eV": {"r²SCAN+rVV10": 1.33, "HSE06-D3(BJ)": 1.6}, "band_edges_from_the_vacuum_eV": {"r²SCAN+rVV10": {"highest_filled": -4.95, "lowest_empty": -3.62}, "HSE06-D3(BJ)": {"highest_filled": -5.03, "lowest_empty": -3.42}}, "dipole_e_Å": 0.23, "positions_Å": "As4 2.46 4.58 16.24; As5 6.16 4.38 16.05; Si8 4.40 6.00 15.84; In9 8.51 5.69 15.84; As11 6.40 10.31 16.16; As20 4.30 7.37 13.86; In73 6.35 7.46 17.21"}]}, "run_times": ["relaxations with the learned potential PET-MAD and D3(BJ), 2 runs (73 atoms): 48 to 110 s each on 8 vCPUs (AMD EPYC, Intel Xeon).", "r²SCAN+rVV10 relaxation in our DFT code, with the learned potential PET-MAD choosing the steps, 7 runs (73 atoms): 120 to 370 s each on 16 vCPUs (AMD EPYC, Intel Xeon).", "r²SCAN+rVV10 single point in our DFT code, with a search for lower electronic states, 7 runs (73 atoms): 142 to 722 s each on 16 vCPUs (AMD EPYC, Intel Xeon, Intel Xeon Platinum 8488C).", "rev-vdW-DF2 single point in our DFT code, with a search for lower electronic states, 2 runs (73 atoms): 148 to 217 s each on 16 vCPUs (AMD EPYC 9755).", "RPBE single point in our DFT code, with a search for lower electronic states, 2 runs (73 atoms): 126 to 418 s each on 16 vCPUs (AMD EPYC 9755, Intel Xeon).", "HSE06-D3(BJ) single point in our DFT code, with a search for lower electronic states, 2 runs (73 atoms): 25 to 26 s each on one H100.", "ωB97M-V single point in our DFT code, with a search for lower electronic states (73 atoms): 79 s on one H100."]}